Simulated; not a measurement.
{"material": "Fm-3m NiSi₂(111) on P-3m1 ZrS₂(0001)", "family": "metals on semiconductors and insulators", "design": {"substrate": "ZrS2", "film": "NiSi2", "fit": 1}, "method": "One abrupt interface between two stoichiometric slabs in vacuum, at 0 K, with the film strained to the substrate. Indices are on the axes of each space group's standard setting. Each crystal was relaxed beforehand in r²SCAN+rVV10 in VASP. The learned potential PET-MAD ranked its faces and endings, and with D3 chose the arrangement, and but for magnetic metals and some other magnets set the film's thinning and inner displacements and each slab's far face, which DFT holds as they are. r²SCAN+rVV10 in our DFT code (PAW, 480 eV, dipole correction) relaxed up to 6 Å on each side of the interface, and the same atoms of each slab alone, for up to three pairs of endings. The values are those of the pair with the highest work of separation less the cost of its two cuts, which is the potential's less what the bare slabs gain in DFT. Band edges are those of the unstrained bulk crystals in HSE06, plus any spin–orbit shift from r²SCAN in VASP, lined up by the atoms' potentials in each slab's middle, and followed to the interface along any field there.", "check_against_measurements": {"summary": "The barriers were compared with published measurements on 249 pairs, whatever face was measured and with a pair's two barriers related by its measured gap, and were 0.45 eV off for electrons and 0.53 for holes (root mean square), with the largest misses on wide gaps. Their differences between two substrates under one metal beat predicting none, though for electrons only narrowly without the gaps of over 5 eV, but those between two metals on one substrate didn't: they were 0.44 eV off against 0.38, though 70% of those measured at 0.2 eV or more had the right sign. The works were compared with those of 62 pairs, mostly from liquid drops on ceramics or glass and then raised by 28% (the median by which the solid metals' calculated surface energies exceed their liquids' measured surface tensions), and were 0.76 J/m² too high on average, most of all on nitrides, SiC and diamond, and their differences were worse than predicting none (1.04 against 0.54 J/m²). The dipole is unchecked. Where two metals' barriers were calculated to differ by 0.65 eV or more, the measured difference was typically a third of that, so a ranking of metals is the calculation's, and may not hold in real contacts. The 25 electron barriers that were calculated at 0.6 eV or less, with 1.5 eV or more for holes, were 0.5 eV too low on average. About a fifth of the library was added after this comparison: most of its magnets, ordered alloys and semimetals, every crystal of over 24 atoms, and those with Pr, Nd or a noble gas. Eleven electron barriers with those metals, seven of them Cr's, were then 0.77 eV off, or 0.43 without Cr on BN, which was 2.2 eV too low. Three more were stopped unfinished.", "properties": {"electron barrier": {"bar": "missed, with an error in a change of substrate of 0.63 eV, against a bar of 0.40 and 1.31 for predicting no change", "least_change_taken_as_resolved": "0.65 eV"}, "hole barrier": {"bar": "missed, with an error in a change of substrate of 0.80 eV, against a bar of 0.40 and 1.71 for predicting no change", "least_change_taken_as_resolved": "0.8 eV"}}, "failed": {"a barrier's change between two metals on one substrate": "an error of 0.44 eV, against a bar of 0.40 and 0.38 for predicting no change", "work of separation": "an error in a change of 1.04 J/m², against a bar of 0.45 and 0.54 for predicting no change"}}, "known_limit": "Against measurements of liquid metals on crystals with a gap, this method's works of separation did worse than predicting no change. They are those of ideal, clean faces, and can be many times the measured ones, above all on diamond, SiC and nitrides.", "warnings": ["Nothing tests how far the two crystals would react in time, or whether this interface could be grown. Other faces, endings or oxygen contents can give very different values."], "caution": "Some of these results are doubtful; see the notes after them.", "substrate": {"formula": "ZrS2", "space_group": "P-3m1", "lattice_lengths_A": [3.678, 3.678, 5.856], "face": "(0001)", "cells_in_the_ending": 1, "outer_planes_before_relaxing": "S, Zr at 1.4 Å, S at 2.9 Å", "on_the_relaxed_bare_face": "each element's outermost atom lies at a depth of 0.0 Å for S and 1.4 Å for Zr", "hse06_gap_eV": 1.67, "r2scan_rvv10_gap_without_spin_orbit_coupling_eV": 1.17, "spin_orbit_coupling_included": true, "bare_ionisation_energy_eV": 6.84, "bare_electron_affinity_eV": 5.17}, "film": {"formula": "NiSi2", "space_group": "Fm-3m", "lattice_lengths_A": [5.375, 5.375, 5.375], "face": "(111)", "cells_in_the_ending": 1, "outer_planes_before_relaxing": "Si, Ni at 0.8 Å, Si at 1.6 Å", "on_the_relaxed_bare_face": "each element's outermost atom lies at a depth of 0.0 Å for Si and 0.8 Å for Ni", "note": "The lattice lengths are the unstrained crystal's, and the bare levels the strained film's.", "bare_work_function_eV": 4.47}, "fit": "1 cell of NiSi₂(111) on 1 of ZrS₂(0001), with [1-10] along [11-20], in 11.7 Å² and 24 atoms; the film is strained by −3.2% and −3.2% in the plane and +2.8% along its normal", "values": {"electron_barrier_eV": 0.21, "hole_barrier_eV": 1.46, "work_of_separation_J_per_m2": 0.98, "shortest_distance_across_A": 2.3, "interface_dipole_eV": -0.91}, "standard_errors": {"electron_barrier_eV": 0.2, "hole_barrier_eV": 0.2, "interface_dipole_eV": 0.2}, "definitions": {"electron_barrier_eV": "The substrate's conduction edge less the Fermi level.", "hole_barrier_eV": "The Fermi level less the substrate's valence edge.", "work_of_separation_J_per_m2": "The energy to part the interface into two relaxed slabs, with the film still strained.", "shortest_distance_across_A": "The shortest distance between an atom of the substrate and one of the film.", "interface_dipole_eV": "How far joining raises the film's levels against the substrate's, from where a common vacuum level puts them.", "standard_errors": "Rough allowances for tied endings, a field in a slab, charge in r²SCAN's bands or a semimetal's gap on the k-mesh. They aren't statistical, and leave out the method's own error."}, "search": ["the learned potential PET-MAD, with D3's dispersion, relaxed 32 placings, and has a work of separation of 1.15 J/m² for this one", "ZrS₂ ends, before relaxing and in one cell of its face, in S, Zr at 1.4 Å, S at 2.9 Å", "NiSi₂ ends, before relaxing and in one cell of its face, in Si, Ni at 0.8 Å, Si at 1.6 Å"], "other_endings": [], "bonding": "shortest distance across 2.30 Å (Si–S, the film's atom first); contacts within 1.17 times their covalent radii and 0.7 Å of both atoms' shortest: Si–S 8.5 per nm² at 2.30 Å", "structure": {"cell_A": [[3.678, 0.0, 0.0], [-1.839, 3.185, 0.0], [0.0, 0.0, 48.0]], "symbols": "S Zr S S Zr S S Zr S S Zr S Si Ni Si Si Ni Si Si Ni Si Si Ni Si", "substrate_atoms": 12, "positions_from_the_learned_potential_A": [[1.84, 1.05, 7.15], [1.84, 3.17, 8.59], [-0.0, 2.12, 10.02], [1.84, 1.06, 12.94], [0.0, 0.0, 14.38], [0.0, 2.12, 15.83], [1.84, 1.06, 18.8], [0.0, 0.0, 20.24], [0.0, 2.12, 21.68], [1.84, 1.06, 24.57], [-1.83, 3.18, 25.96], [0.01, 2.12, 27.5], [1.84, 3.18, 40.85], [1.84, 1.05, 40.04], [0.0, 2.12, 39.26], [1.84, 1.05, 37.74], [0.0, 2.11, 36.89], [1.84, 3.17, 36.07], [-0.0, 2.11, 34.56], [1.84, 3.18, 33.76], [1.84, 1.05, 32.91], [1.84, 3.18, 31.37], [1.83, 1.06, 30.63], [-0.0, 2.12, 29.78]], "relaxed_positions_A": [[1.84, 1.05, 7.15], [1.84, 3.17, 8.59], [-0.0, 2.12, 10.02], [1.84, 1.06, 12.94], [0.0, 0.0, 14.38], [0.0, 2.12, 15.83], [1.84, 1.06, 18.8], [0.0, 0.0, 20.24], [0.0, 2.12, 21.68], [1.83, 1.06, 24.56], [-1.84, 3.18, 25.97], [0.0, 2.12, 27.51], [1.85, 3.18, 40.88], [1.84, 1.05, 40.07], [0.01, 2.12, 39.29], [1.84, 1.05, 37.77], [0.0, 2.11, 36.92], [1.84, 3.17, 36.1], [0.0, 2.11, 34.59], [1.84, 3.18, 33.78], [1.84, 1.05, 32.91], [1.84, 3.18, 31.38], [1.84, 1.05, 30.64], [-0.0, 2.12, 29.8]], "largest_force_eV_per_A": 0.043}, "notes_on_the_results": {"warnings": ["The Fermi level has reached r²SCAN's own conduction band, whose carriers hold it back, so the barriers are less sure. The edges are read just behind the relaxed atoms."]}, "run_times": ["structure search with the learned potential PET-MAD and D3 (24 atoms): 98 s on 16 vCPUs (AMD EPYC).", "r²SCAN+rVV10 potentials and edges of a bulk crystal in our DFT code (3 atoms): 11 s on 16 vCPUs (Intel Xeon).", "HSE06 band edges of a bulk crystal in our DFT code (3 atoms): 8 s on 16 vCPUs (AMD EPYC).", "r²SCAN+rVV10 relaxation of a slab in our DFT code, 3 runs (12 to 24 atoms): 18 to 34 s each on 16 vCPUs (AMD EPYC).", "r²SCAN+rVV10 single point of a slab in our DFT code, 3 runs (12 to 24 atoms): 8 to 29 s each on 16 vCPUs (AMD EPYC)."]}